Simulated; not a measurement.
{"series": "The cleavage of C11b MoSi2 on (0 0 1), with guests on Si sites, 1 in 4 cells", "what_changes": "the guest", "about": "These values are gathered from the members' own records, and the series may have further members that aren't given here. A pair of members is compared in the methods that have both. The methods disagree on it if two put it in opposite orders, each by more than any stated margin, and it's otherwise too close to tell if one is within that margin. Signs are counted likewise. A percentage is null where the mean size is within the margin. Agreement between methods doesn't show that they're right.", "quantities": [{"quantity": "the change in the relaxed work of separation, in eV for each guest", "methods_and_checks": ["The work of separation is the energy to part the crystal at a cut, per unit area, and so is the sum of the two new faces' energies. The rigid one moves the two sides apart with no atom relaxed, and the traction is its slope with the opening. The relaxed work's change for each guest is the guest's energy on the new face less that in the crystal, which is the segregation energy in Rice and Wang's theory of embrittlement. A negative one weakens the crystal. The number of guests is fixed, as in a fast fracture, and every cell is neutral. r²SCAN relaxed a member in VASP 6.6.1 (a patched build), and any other functional is a single point on its structures, strained to its own lattice but for HSE06 and r²SCAN+rVV10. Values of this sort haven't been checked against measurements."], "members": [{"member": "B", "note": "From either of two starts, a single point for PBEsol's value kept under half the moments of the state that it repeats, so it may be another magnetic state's. From either of two starts, a single point for RPBE's value kept under half the moments of the state that it repeats, so it may be another magnetic state's.", "r2SCAN": -1.17, "PBEsol": -1.02, "RPBE": -1.07, "r2SCAN+rVV10": -1.17}, {"member": "C", "r2SCAN": -2.31, "PBEsol": -2.2, "RPBE": -2.2, "r2SCAN+rVV10": -2.31}, {"member": "N", "r2SCAN": -2.6, "PBEsol": -2.58, "RPBE": -2.45, "r2SCAN+rVV10": -2.64}, {"member": "O", "r2SCAN": -4.67, "PBEsol": -4.6, "RPBE": -4.55, "r2SCAN+rVV10": -4.68}, {"member": "F", "note": "From either of two starts, a single point for PBEsol's value kept under half the moments of the state that it repeats, so it may be another magnetic state's. The rigid cut was tried with the guest on either half, and that of the lower work is given.", "r2SCAN": -3.23, "PBEsol": -3.14, "RPBE": -3.09, "r2SCAN+rVV10": -3.25}, {"member": "Al", "r2SCAN": -0.16, "PBEsol": -0.28, "RPBE": -0.14, "r2SCAN+rVV10": -0.2}, {"member": "P", "r2SCAN": -1.05, "PBEsol": -0.9, "RPBE": -0.99, "r2SCAN+rVV10": -1.03}, {"member": "S", "r2SCAN": -2.47, "PBEsol": -2.26, "RPBE": -2.33, "r2SCAN+rVV10": -2.44}, {"member": "Ga", "note": "From either of two starts, a single point for PBEsol's value kept under half the moments of the state that it repeats, so it may be another magnetic state's. From either of two starts, a single point for RPBE's value kept under half the moments of the state that it repeats, so it may be another magnetic state's.", "r2SCAN": -0.65, "PBEsol": -0.69, "RPBE": -0.73, "r2SCAN+rVV10": -0.64}, {"member": "Ge", "r2SCAN": -0.88, "PBEsol": -0.83, "RPBE": -0.95, "r2SCAN+rVV10": -0.84}, {"member": "As", "r2SCAN": -1.65, "PBEsol": -1.54, "RPBE": -1.63, "r2SCAN+rVV10": -1.61}, {"member": "Se", "r2SCAN": -2.93, "PBEsol": -2.7, "RPBE": -2.76, "r2SCAN+rVV10": -2.91}, {"member": "In", "note": "From either of two starts, a single point for PBEsol's value kept under half the moments of the state that it repeats, so it may be another magnetic state's. From either of two starts, a single point for RPBE's value kept under half the moments of the state that it repeats, so it may be another magnetic state's.", "r2SCAN": -2.44, "PBEsol": -2.29, "RPBE": -2.57, "r2SCAN+rVV10": -2.38}, {"member": "Sn", "r2SCAN": -2.6, "PBEsol": -2.48, "RPBE": -2.62, "r2SCAN+rVV10": -2.55}, {"member": "Sb", "r2SCAN": -2.98, "PBEsol": -2.85, "RPBE": -2.91, "r2SCAN+rVV10": -2.93}], "agreement": {"margin": 0.03, "all methods": {"on_each_member's_sign": {"agree": 15, "disagree": 0}, "on_each_pair's_order": {"agree": 101, "disagree": 3, "too_close_to_tell": 1}}, "PBEsol against r2SCAN": {"on_each_member's_sign": {"agree": 15, "disagree": 0}, "on_each_pair's_order": {"agree": 103, "disagree": 0, "too_close_to_tell": 2}, "mean_difference": 0.0953, "mean_absolute_difference_as_percent_of_the_mean_size": 5.5, "mean_absolute_difference_in_changes_between_members_as_percent_of_their_mean_size": 7.5}, "RPBE against r2SCAN": {"on_each_member's_sign": {"agree": 15, "disagree": 0}, "on_each_pair's_order": {"agree": 102, "disagree": 1, "too_close_to_tell": 2}, "mean_difference": 0.0533, "mean_absolute_difference_as_percent_of_the_mean_size": 4.4, "mean_absolute_difference_in_changes_between_members_as_percent_of_their_mean_size": 8.0}, "r2SCAN+rVV10 against r2SCAN": {"on_each_member's_sign": {"agree": 15, "disagree": 0}, "on_each_pair's_order": {"agree": 102, "disagree": 0, "too_close_to_tell": 3}, "mean_difference": 0.014, "mean_absolute_difference_as_percent_of_the_mean_size": 1.4, "mean_absolute_difference_in_changes_between_members_as_percent_of_their_mean_size": 2.8}}}, {"quantity": "the change in the peak of the rigid traction, in per cent", "methods_and_checks": ["The work of separation is the energy to part the crystal at a cut, per unit area, and so is the sum of the two new faces' energies. The rigid one moves the two sides apart with no atom relaxed, and the traction is its slope with the opening. The relaxed work's change for each guest is the guest's energy on the new face less that in the crystal, which is the segregation energy in Rice and Wang's theory of embrittlement. A negative one weakens the crystal. The number of guests is fixed, as in a fast fracture, and every cell is neutral. r²SCAN relaxed a member in VASP 6.6.1 (a patched build), and any other functional is a single point on its structures, strained to its own lattice but for HSE06 and r²SCAN+rVV10. Values of this sort haven't been checked against measurements."], "members": [{"member": "B", "note": "From either of two starts, a single point for PBEsol's value kept under half the moments of the state that it repeats, so it may be another magnetic state's. From either of two starts, a single point for RPBE's value kept under half the moments of the state that it repeats, so it may be another magnetic state's.", "r2SCAN": 0.5, "PBEsol": 1.3, "RPBE": 0.9, "r2SCAN+rVV10": 0.4}, {"member": "C", "r2SCAN": -12.1, "PBEsol": -10.0, "RPBE": -11.8, "r2SCAN+rVV10": -11.6}, {"member": "N", "r2SCAN": -16.6, "PBEsol": -15.5, "RPBE": -17.0, "r2SCAN+rVV10": -15.9}, {"member": "O", "r2SCAN": -15.4, "PBEsol": -14.5, "RPBE": -16.0, "r2SCAN+rVV10": -14.7}, {"member": "F", "note": "From either of two starts, a single point for PBEsol's value kept under half the moments of the state that it repeats, so it may be another magnetic state's. The rigid cut was tried with the guest on either half, and that of the lower work is given.", "r2SCAN": -23.6, "PBEsol": -23.0, "RPBE": -25.3, "r2SCAN+rVV10": -22.7}, {"member": "Al", "r2SCAN": -4.6, "PBEsol": -5.4, "RPBE": -5.1, "r2SCAN+rVV10": -4.5}, {"member": "P", "r2SCAN": -3.7, "PBEsol": -3.0, "RPBE": -4.2, "r2SCAN+rVV10": -3.4}, {"member": "S", "r2SCAN": -14.9, "PBEsol": -12.9, "RPBE": -15.0, "r2SCAN+rVV10": -14.3}, {"member": "Ga", "note": "From either of two starts, a single point for PBEsol's value kept under half the moments of the state that it repeats, so it may be another magnetic state's. From either of two starts, a single point for RPBE's value kept under half the moments of the state that it repeats, so it may be another magnetic state's.", "r2SCAN": -6.4, "PBEsol": -6.7, "RPBE": -7.8, "r2SCAN+rVV10": -6.1}, {"member": "Ge", "r2SCAN": -5.0, "PBEsol": -4.7, "RPBE": -5.9, "r2SCAN+rVV10": -4.7}, {"member": "As", "r2SCAN": -7.3, "PBEsol": -7.1, "RPBE": -8.6, "r2SCAN+rVV10": -6.9}, {"member": "Se", "r2SCAN": -16.1, "PBEsol": -14.3, "RPBE": -16.3, "r2SCAN+rVV10": -15.5}, {"member": "In", "note": "From either of two starts, a single point for PBEsol's value kept under half the moments of the state that it repeats, so it may be another magnetic state's. From either of two starts, a single point for RPBE's value kept under half the moments of the state that it repeats, so it may be another magnetic state's.", "r2SCAN": -15.4, "PBEsol": -14.4, "RPBE": -16.3, "r2SCAN+rVV10": -14.7}, {"member": "Sn", "r2SCAN": -12.3, "PBEsol": -11.8, "RPBE": -13.4, "r2SCAN+rVV10": -11.7}, {"member": "Sb", "r2SCAN": -11.4, "PBEsol": -11.8, "RPBE": -13.2, "r2SCAN+rVV10": -10.9}], "agreement": {"margin": 1.0, "all methods": {"on_each_member's_sign": {"agree": 14, "disagree": 0, "too_close_to_tell": 1}, "on_each_pair's_order": {"agree": 91, "disagree": 0, "too_close_to_tell": 14}}, "PBEsol against r2SCAN": {"on_each_member's_sign": {"agree": 14, "disagree": 0, "too_close_to_tell": 1}, "on_each_pair's_order": {"agree": 92, "disagree": 0, "too_close_to_tell": 13}, "mean_difference": 0.7, "mean_absolute_difference_as_percent_of_the_mean_size": 8.2, "mean_absolute_difference_in_changes_between_members_as_percent_of_their_mean_size": 13.4}, "RPBE against r2SCAN": {"on_each_member's_sign": {"agree": 14, "disagree": 0, "too_close_to_tell": 1}, "on_each_pair's_order": {"agree": 91, "disagree": 0, "too_close_to_tell": 14}, "mean_difference": -0.713, "mean_absolute_difference_as_percent_of_the_mean_size": 7.3, "mean_absolute_difference_in_changes_between_members_as_percent_of_their_mean_size": 10.7}, "r2SCAN+rVV10 against r2SCAN": {"on_each_member's_sign": {"agree": 14, "disagree": 0, "too_close_to_tell": 1}, "on_each_pair's_order": {"agree": 93, "disagree": 0, "too_close_to_tell": 12}, "mean_difference": 0.473, "mean_absolute_difference_as_percent_of_the_mean_size": 4.4, "mean_absolute_difference_in_changes_between_members_as_percent_of_their_mean_size": 4.0}}}]}